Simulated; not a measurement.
{"reaction": "InF3 + CH3CH2OH → In(CH3CH2O)F2 + HF", "what": "Protolysis in the gas: the CH3CH2O of CH3CH2OH takes the place of F on In, and that leaves with its H.", "about": "One reaction of two uncharged molecules in the gas. The first is a precursor for atomic layer or chemical vapour deposition, a fragment of one or the product of its earlier exchanges, and the other a co-reactant, etchant, by-product or radical that it may meet. Such reactions run where doses overlap, and are only analogues of those on a surface. The reaction was listed by rule, so the same pair may react faster in another way, and its molecules may never have been made. Each is taken as a monomer, though some, such as BH3 and many of Al's, dimerise. Formulas show which atoms are joined, and no multiple bonds.", "method": {"program": "PySCF 2.15.1, in Gaussian basis sets with density fitting. Elements beyond Kr have scalar-relativistic core potentials, and lighter ones no relativity.", "search": "The learned potential OrbMol-v2 searched each molecule's shapes, conformers and spins. It sought the path from random guesses with the bonds half made, and by drawing the free molecules together, and followed each saddle down on both sides. Isomers of one complex are taken to interconvert freely.", "structures": "The lowest few forms of each molecule and the lowest path's saddles were relaxed in ωB97X-D3(BJ), in def2-TZVP with def2-SVP on C and H. So were that path's intermediates, and the reactants' complex and the deepest one where the potential binds them by over 34 kJ/mol, in one whole spin. That functional also gave the harmonic vibrations (by finite differences), the dipoles, the Mayer bond orders and the Hirshfeld charges, whose free atoms are spherical, spin-restricted Hartree–Fock ones.", "energies": "Single points on those structures in def2-TZVPD, with no counterpoise correction. ωB97M-V is the main method, and each molecule has the spin that is lowest in it. Open shells are unrestricted, and so is a singlet saddle, pair's complex or molecule with a partly filled d shell, where ωB97X-D3(BJ) finds that lower. Those states were tested for stability only in that functional, from which the others start. The d⁰ molecules of Cr, Ru and Os were tested too, unless a doubt says otherwise, but are taken as open shells only where all four functionals prefer that by 8 kJ/mol or more, since exact exchange favours it. Other singlet molecules are restricted and untested. r²SCAN has no exact exchange, and usually puts barriers too low. Spin–orbit coupling is left out, but for the levels of free O, OH and halogen atoms, which are from separate first-order PBE0 runs in our DFT code.", "CCSD(T)": "On restricted Hartree–Fock orbitals with a frozen core, in def2-TZVPP, plus MP2's change on going to def2-QZVPP. It isn't extrapolated to a complete basis. Transition metals' outer s and p shells, and the d shells of Ga to Br and In to I, are correlated in these valence bases with no counterpoise correction, which overbinds their saddles and complexes (by up to 26 kJ/mol, or 39%, in a few tests in MP2).", "thermal_terms": "Ideal gases at 1 bar, of rigid rotors with unscaled harmonic vibrations, each in one conformer. The entropy of modes under about 100 cm⁻¹ is damped by Grimme's formula. All the methods share these terms.", "rates": "Transition-state theory from the free reactants over each saddle, with Eckart's tunnelling. That is in series with their meeting, as hard spheres 5 Å across, and with the products' parting, by detailed balance with such a meeting (or for a single product, with its falling apart at kT/h). They're forward rates, in the limit of high pressure, with any complex in a steady state. An error of 10 kJ/mol changes one eightfold at 300 °C. The shared entropies' error can be tenfold too, and isn't in the spread."}, "known_errors": ["Against measurements on small molecules, ωB97M-V missed three of our five marks. Its reaction enthalpies are off by 7 kJ/mol on average (8%) in 27 cases with no transition metal, which passed, and by 20 (24%) in 14 with one, which missed. Its 16 rates of abstraction are off threefold on average, which passed. Its 12 other rates are off twentyfold, and their changes between like cases by 106%, which missed. The worst are its only two of transition metals: Ti(NMe2)4 with NH3 is ten million times too slow, for no known reason, and Fe(CO)4 with H2, which changes spin, 20,000 times too fast. Its 20 activation energies are off by 7 kJ/mol (42%), which missed. In that order CCSD(T), which lacks that Ti case, is off by 6%, 16%, elevenfold, eightfold and 21%. Four more cases have no calculated rate. Nearly all the rates are of silanes and germanes, and none is of Mo, W, Ru, Rh or Ir, nor of an exchange between centres, a silylation, an addition to an oxo or a transfer of O.", "In 47 random cases with a rate, most of them small, a separate search from other random starts gave one over ten times higher in 1 (2%), by 300,000 times, and over ten times lower in 2.", "DFT refines only the potential's lowest saddle for a stage, unless that fails. "], "molecules": {"InF3": {"spin": "singlet", "reacting_bonds": ["In–F 1.92 Å, order 0.91"], "charges_e": ["In +0.99"], "dipole_D": 0.01, "symmetry_number": 6}, "CH3CH2OH": {"spin": "singlet", "reacting_bonds": ["H–O 0.96 Å, order 0.98"], "dipole_D": 1.66, "symmetry_number": 1}, "In(CH3CH2O)F2": {"spin": "singlet", "reacting_bonds": ["In–O 1.95 Å, order 1.02"], "charges_e": ["In +0.89"], "dipole_D": 3.06, "symmetry_number": 1}, "HF": {"spin": "singlet", "reacting_bonds": ["H–F 0.93 Å, order 0.97"], "dipole_D": 1.9, "symmetry_number": 1}}, "reaction_enthalpy_at_298_K_kJ_mol": {"ωB97M-V": 18.0, "PW6B95-D3(BJ)": 16.1, "PBE0-D3(BJ)": 15.2, "r²SCAN-D4": 16.0, "CCSD(T)": 8.5, "range": "9.5 kJ/mol, 64% of their mean size", "signs": "agree"}, "of_which_zero_point_kJ_mol": -6.2, "reaction_entropy_at_298_K_J_mol_K": -10.9, "ωB97M-V_reaction_free_energy_at_1_bar_kJ_mol": {"100 °C": 22.7, "200 °C": 24.6, "300 °C": 26.5, "400 °C": 28.4}, "paths": [{"whole_spin": "singlet", "tries": 80, "path": "The lowest found. A lower one may exist.", "stages": [{"no_barrier": "On the potential the free products can fall together into the reactants' complex with no barrier. ωB97X-D3(BJ) single points at 21 places on that approach, from +1 to -152 kJ/mol over those molecules in their lowest spins, show none over 4 kJ/mol, though one between two of them wouldn't show, and that functional and basis tend to bind more than ωB97M-V does."}], "lowest_complexes_found": [{"what": "the reactants' complex", "enthalpy_over_the_free_reactants_at_298_K_kJ_mol": {"ωB97M-V": -116.4, "PW6B95-D3(BJ)": -110.6, "PBE0-D3(BJ)": -110.5, "r²SCAN-D4": -116.8, "range": "6.3 kJ/mol, 6% of their mean size", "signs": "agree"}, "entropy_at_298_K_J_mol_K": -141.9, "parting": ["In–F 1.95 Å, order 0.83", "H–O 0.97 Å, order 0.94"], "forming": ["In–O 2.21 Å, order 0.35", "H–F 2.72 Å, order 0.00"], "charge_on_the_first_reactants_atoms_e": -0.3}]}], "rates": {"no_saddle": "The methods enter only by the reaction's free energy, so their agreement says nothing of the rate's error.", "°C": [100, 200, 300, 400], "log10_rate_constant_cm3_per_molecule_and_s": {"ωB97M-V": [-12.5, -12.0, -11.6, -11.4], "PW6B95-D3(BJ)": [-12.2, -11.7, -11.4, -11.2], "PBE0-D3(BJ)": [-12.1, -11.6, -11.4, -11.2], "r²SCAN-D4": [-12.2, -11.7, -11.4, -11.2], "CCSD(T)": [-11.1, -10.9, -10.8, -10.6], "range": [1.4, 1.1, 0.8, 0.8]}, "ωB97M-V_log10_chance_per_collision": [-3.0, -2.6, -2.3, -2.1], "ωB97M-V_limited_at_300_°C_by": "the products' parting, so this is only a ceiling, and the need to line up can make the real rate far lower"}, "doubts": ["Some of these results are doubtful; see the notes after them."], "notes_on_the_results": {"doubts": ["At 100 °C and 1 bar a complex's free energy in ωB97M-V is 62 kJ/mol under both the free reactants' and the products'. So once collisions have cooled it the pair can be held there, and the products may come far more slowly than this rate, which counts only free reactants."]}, "run_times": ["search over shapes, conformers and spins, with the learned potential OrbMol-v2, 4 runs (2 to 11 atoms): 12 to 32 s each on 4 vCPUs (AMD EPYC, Intel Xeon).", "ωB97X-D3(BJ) relaxations and vibrations, and single points in four functionals, in PySCF, 3 runs (2 to 9 atoms): 10 to 112 s each on 4 vCPUs (AMD EPYC, Intel Xeon).", "ωB97X-D3(BJ) relaxations and vibrations, and single points in four functionals, in PySCF (11 atoms): 545 s on 8 vCPUs (Intel Xeon).", "search for a reaction's path, with the learned potential OrbMol-v2 (13 atoms): 339 s on 16 vCPUs (AMD EPYC).", "ωB97X-D3(BJ) single points along a path, in PySCF (13 atoms): 254 s on 8 vCPUs (AMD EPYC).", "ωB97X-D3(BJ) relaxation of a complex, its vibrations, and single points in four functionals, in PySCF (13 atoms): 805 s on 8 vCPUs (Intel Xeon).", "CCSD(T) in a triple-zeta basis, and MP2 in that and a quadruple-zeta one, in PySCF, 3 runs (2 to 9 atoms): 4 to 73 s each on 4 vCPUs (AMD EPYC, Intel Xeon).", "CCSD(T) in a triple-zeta basis, and MP2 in that and a quadruple-zeta one, in PySCF (11 atoms): 840 s on 16 vCPUs (Intel Xeon)."]}